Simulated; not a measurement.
{"formula": "Ag2GeTeO6", "space_group": "P-31c", "property": "lattice thermal conductivity", "of": {"temperature_K": 300}, "method": {"name": "the phonons' Boltzmann equation with three-phonon, four-phonon and isotope scattering, and wave-like tunnelling between branches, on forces from r²SCAN", "program": "The DFT code, phono3py 4.13 and FourPhonon 1.3, with our own scripts for the force constants", "known_error": "In our test of r²SCAN near 300 K on 44 crystals that are bonded in three dimensions, it lay typically 13% above single crystals' measured values and 50% above polycrystals', and one in ten was off by a factor of 2."}, "notes": ["The crystal is taken as perfectly ordered, and any mixing of its elements on one kind of site, as in a solid solution, would usually lower the conductivity, and greatly if their masses differ widely.", "The conductivity is a mean over directions, for the perfect lattice as it is at 0 K, whether or not that survives to this temperature.", "The force constants were fitted to the forces in 70 randomly displaced supercells, with Born charges found by perturbation theory with r²SCAN.", "The strongest bonds set the cubic forces' share, which says little of a loosely held atom.", "The carriers' medians are weighted by the heat that each mode carries, and that of the free path needn't be the product of the other two. These medians follow whichever modes still carry the heat, so more scattering can raise them.", "The carriers' speed along a direction is only its part that way, and the figures that name no direction are of the mean.", "Branches are counted from the lowest at each wavevector.", "The phonons' mesh has 405 wavevectors, and a listed mode's share of the heat is that of all its equivalent wavevectors together. The modes nearest Γ also stand for the longer waves that the mesh misses, so their shares, and those of the lowest frequencies, depend on the mesh.", "Tunnelling between branches is in the conductivity, and is left out of the shares of the heat and of the medians.", "Wavevectors q are in the reciprocal axes of the conventional cell.", "The values leave out spin–orbit coupling.", "The remaining notes are on the crystal's structure and ground state.", "r²SCAN puts Cu's and Ag's filled d levels too high, so such a compound's gap is typically 0.8 to 1.5 eV too narrow, and can close."], "caution": "Some of these results are doubtful; see the notes after them.", "structure": {"cell": {"a": 5.117, "c": 11.317}, "sites": [["Ag", "4f", "1/3", "2/3", 0.535], ["Ge", "2c", "1/3", "2/3", 0.25], ["Te", "2a", 0, 0, 0.25], ["O", "12i", 0.0539, 0.3393, 0.1545]], "relaxed_in": "r²SCAN", "starting_structure": "a guess, made by putting other elements into another crystal's structure, and relaxing or resizing it with learned potentials"}, "values": {"conductivity_W_per_m_K": 2.1, "conductivity_by_axis_W_per_m_K": {"a": 2.7, "b": 2.7, "c": 1.0}, "isotopically_pure_conductivity_W_per_m_K": 2.2, "conductivity_in_100_nm_grains_W_per_m_K": 2.0, "conductivity_by_axis_within_one_100_nm_grain_W_per_m_K": {"a": 2.6, "b": 2.6, "c": 0.86}, "frequency_below_which_heat_is_carried_in_100_nm_grains_cm-1": {"50%": 174, "90%": 346}, "percent_of_heat_by_the_lowest_three_branches_in_100_nm_grains": 19, "lattice_thermal_diffusivity_mm2_per_s": 0.87, "isochoric_heat_capacity_MJ_per_m3_K": 2.48, "heat_carriers": {"median_free_path_nm": 3.4, "median_speed_km_per_s": 2.4, "median_lifetime_ps": 1.5, "percent_of_heat_capacity_that_carries_half_the_heat": 5.5}, "heat_carriers_along_the_best_direction": {"median_speed_km_per_s": 1.9, "median_lifetime_ps": 1.4, "percent_of_heat_capacity_that_carries_half_the_heat": 3.9}, "heat_carriers_along_the_worst_direction": {"median_speed_km_per_s": 2.6, "median_lifetime_ps": 4.2, "percent_of_heat_capacity_that_carries_half_the_heat": 0.16}, "frequency_below_which_heat_is_carried_cm-1": {"50%": 169, "90%": 345}, "percent_of_heat_by_frequency_cm-1": {"0 to 50": 29, "50 to 100": 10, "100 to 150": 7, "150 to 200": 13, "200 to 250": 6, "250 to 300": 15, "300 to 350": 13, "350 to 400": 3, "400 to 450": 0, "450 to 500": 1, "over 500": 4}, "percent_of_heat_by_branch": {"1": 7, "2": 8, "3": 4, "4": 7, "5": 8, "6": 1, "7 to 60": 65}, "modes_that_carry_the_most_heat": [{"branch": 2, "at": "q = (1/9, 0, 1/5)", "equivalent_wavevectors": 12, "frequency_cm-1": 24, "speed_km_per_s": 3.2, "lifetime_ps": 8.1, "percent_of_heat": 3.5}, {"branch": 4, "at": "q = (1/9, 0, 0)", "equivalent_wavevectors": 6, "frequency_cm-1": 45, "speed_km_per_s": 4.4, "lifetime_ps": 5.1, "percent_of_heat": 2.7}, {"branch": 5, "at": "q = (0, 0, 1/5)", "equivalent_wavevectors": 2, "frequency_cm-1": 28, "speed_km_per_s": 4.6, "lifetime_ps": 19, "percent_of_heat": 2.5}, {"branch": 5, "at": "q = (1/9, 0, 1/5)", "equivalent_wavevectors": 12, "frequency_cm-1": 49, "speed_km_per_s": 3.9, "lifetime_ps": 3.3, "percent_of_heat": 2.3}, {"branch": 4, "at": "q = (1/9, 0, 1/5)", "equivalent_wavevectors": 12, "frequency_cm-1": 46, "speed_km_per_s": 4.0, "lifetime_ps": 3.4, "percent_of_heat": 1.7}, {"branch": 1, "at": "q = (1/9, 0, 1/5)", "equivalent_wavevectors": 12, "frequency_cm-1": 22, "speed_km_per_s": 2.4, "lifetime_ps": 6.0, "percent_of_heat": 1.5}, {"branch": 3, "at": "q = (1/9, 0, 2/5)", "equivalent_wavevectors": 12, "frequency_cm-1": 38, "speed_km_per_s": 2.4, "lifetime_ps": 7.6, "percent_of_heat": 1.5}, {"branch": 2, "at": "q = (1/9, 0, 0)", "equivalent_wavevectors": 6, "frequency_cm-1": 22, "speed_km_per_s": 2.4, "lifetime_ps": 8.8, "percent_of_heat": 1.4}], "heat_capacity_weighted_anharmonic_linewidth_percent_of_frequency": 3.2, "cubic_forces_at_classical_thermal_displacements_percent_of_harmonic": 14, "four_phonon_percent_of_heat_carrying_phonons_scattering": 10, "tunnelling_percent_of_conductivity": 15}, "ground_state": {"method": "r²SCAN", "program": "dft", "energy_above_hull_meV_per_atom": 0, "magnetic_order": "none"}, "notes_on_the_results": {"notes": ["The conductivity would be 11% higher without four-phonon scattering, and 2% lower in the relaxation-time approximation.", "Our own correction for the longest sound waves, which phono3py's mesh samples poorly, gives 5% of the conductivity.", "The grains' walls are taken to scatter every phonon. The conductivity in grains includes 0.32 W/(m K) of tunnelling, which was calculated again with the walls' scattering added to the modes' widths. The values by axis within one grain include tunnelling.", "Tunnelling isn't calculated again for the mean values without four-phonon scattering and with one isotope of each element, but is held at 0.32 W/(m K).", "By the fitted force constants, the lowest optical mode at Γ is 15 cm⁻¹, moving the atoms mostly perpendicular to c, with 31% of its kinetic energy on Te, 25% on O, 24% on Ag and 20% on Ge; and the lowest mode of the waves that double the cell, at A, is 8 cm⁻¹, moving the atoms mostly perpendicular to c, with 35% of its kinetic energy on Ag, 27% on Te, 21% on O and 17% on Ge. Under 40 cm⁻¹ the fit can be off by tens of cm⁻¹, and can hide a weak instability. A mode can be low because its atoms are heavy, so these shares needn't show which atom is held most loosely.", "In its harmonic spectrum, by frozen waves, a mode at Γ or on the zone's boundary is too soft, beside the calculation's noise, to be sure of its frequency or that it's real."]}, "run_times": {"this_property": ["Drawing of randomly displaced supercells: 2 s on 4 vCPUs (AMD EPYC).", "r²SCAN single point, 74 runs: from 8 s (60 atoms, 2×2×2 k-mesh) to 42 s (100 atoms, 2×2×2 k-mesh) on 16 vCPUs, summing to 25 min.", "r²SCAN DFPT permittivity and Born charges with their ground state (20 atoms, 256 k-points, 500-point k-mesh for the density and further k-points of its own for the field's response): 2.8 min on 16 vCPUs (AMD EPYC).", "phono3py and FourPhonon, phonon Boltzmann transport with three-phonon scattering and randomly sampled four-phonon processes, after a fit of force constants to given forces (20 atoms, 405 three-phonon q-points): 4.7 min on 16 vCPUs (AMD EPYC).", "Together these used 8.6 vCPU-hours."]}}